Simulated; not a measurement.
{"property": "nucleation of a metal on a surface: a small cluster, flat against heaped", "metal": "Au", "atoms": 6, "substrate": "W(110), with half a layer of O in threefold hollows (2×1)", "series": ["Au clusters on W(110), with half a layer of O in threefold hollows (2×1), by the number of atoms", "Clusters of 6 atoms on W(110), with half a layer of O in threefold hollows (2×1), by the metal", "Clusters of 6 Au atoms, by the substrate"], "slab": "The slab was cut from the bulk crystal, with 4 atomic layers. The lowest 2 are held at the bulk's places. Its cell has 72 atoms.", "method": "Plane-wave PAW DFT, with a dipole correction, a 3×3 k-mesh and 0.15 eV of Gaussian smearing, from which the energies are extrapolated to none. r²SCAN+rVV10 (cutoff 570 eV) chose the structures. RPBE (510 eV) and PBEsol (510 eV) relaxed those again wherever they give a value, with no wider search. All are on r²SCAN+rVV10's lattice. In the DFT code each final energy had a search for lower electronic states with collinear spins, which doesn't try every magnetic order. There is no spin–orbit, zero-point or thermal term, and no vibrations were calculated. The free atom is in each method's lowest state, which needn't be the real atom's.", "search": "The learned potentials PET-MAD-S v1.6.0 and PET-OMat-S v1.0.0 (with D3) and a third one relaxed 522 random, grown and altered starts, and any that split or came within 4.3 Å of its periodic image was dropped. r²SCAN+rVV10 at 450 eV on a 2×2 k-mesh shifted off Γ began to relax 12 of their low structures, and went on with 3, of which 1 had the full settings. A potential also chose some of the relaxations' steps, but every structure here ends on DFT's own forces (at most 0.06 eV/Å, or 0.08 in the other relaxed methods).", "definitions": "A cluster is heaped if an atom sits on top of others, or stands over 1.2 Å above one and clearly further from the slab, so an upright one counts. Any other is called flat, and can be tilted, puckered or even three-dimensional. Either may be a saddle. One under which a bond of the slab has parted counts apart, as reacted. Reactions, alloying and defects weren't searched for. But for their difference, the energies are of the lower of flat and heaped, and a positive binding is a gain.", "known_errors": "This method missed our own marks against measurements. In r²SCAN+rVV10, dimers' binding on metals had a median error of 47% (0.09 eV; always guessing the measured median gives 34%), too strong in 6 of 14, with the right sign in 10 of 11 changes over 0.1 eV. Lone atoms' binding, nearly all on metals, had a median error of 26% (0.53 eV; always guessing the measured median gives 15%), too strong in 21 of 26, with the right sign in 48 of 62 changes over 0.1 eV. Whether the flat cluster of six is the lower gave the observed wetting in 50 of 59 pairs, and wrongly said 'wets' in 9 and 'does not wet' in 0, while guessing that metals alone are wetted gets 50. No nitride, silica or passivated face was among these. A search of twice the effort from another seed, on 25 random pairs of this sort, ended over 0.1 eV lower for 8 of 129 structures and as much higher for 1 (by at most 1.2 eV, or 11% of that one's binding against free atoms). It found 6 forms that the first hadn't, and missed 3. With a denser mesh (and a metal one layer thicker) or a wider sheet, the binding per atom of 12 clusters of four against free atoms moved by at most 0.09 eV (2%). Heaped less flat moved by at most 0.11 eV (10% of its mean size), but for one case whose new search missed the lowest heap, by 2.0 eV.", "doubts": ["Some of these results are doubtful; see the notes after them."], "energies_eV": {"binding per atom, against lone adatoms": {"r²SCAN+rVV10": -0.05, "RPBE": -0.07, "PBEsol": -0.03}, "binding of the last atom, against a lone adatom": {"r²SCAN+rVV10": 0.11, "RPBE": -0.25, "PBEsol": 0.0}, "energy per atom over the bulk metal": {"r²SCAN+rVV10": 0.38, "RPBE": 0.15, "PBEsol": 0.37}, "binding per atom, against free atoms": {"r²SCAN+rVV10": 3.44, "RPBE": 2.31, "PBEsol": 3.36}, "binding against two clusters, of 4 and 2 atoms": {"r²SCAN+rVV10": -0.4, "RPBE": -0.48, "PBEsol": -0.46}, "binding against two clusters, of 3 and 3 atoms": {"r²SCAN+rVV10": -1.19, "RPBE": -0.79, "PBEsol": -1.21}}, "agreement_on_the_sign": {"binding per atom, against lone adatoms": "too close to tell, as a value is within 0.04 eV of zero"}, "forms_not_found": {"flat": "The potentials' search gave no flat structure, so DFT tried none."}, "structures_in_r²SCAN+rVV10": {"surface_cell_ang": [[10.95, 0.0], [-3.65, 10.32]], "heaped": {"shape": "three-dimensional", "raised_atoms": 2, "distances_between_neighbours_ang": [2.66, 2.67, 2.67, 2.68, 2.69, 2.85, 2.86], "each_atom's_nearest_in_the_slab_ang": ["O 3.41", "W 2.72, W 2.74, W 2.79, O 2.87", "W 2.73, W 2.75, W 2.81, O 2.92, O 3.05", "W 2.71, W 2.77, W 2.80, O 2.91, O 2.99", "O 3.04", "W 2.76, W 2.76, W 2.77, O 2.88, O 3.10"], "heights_over_the_clean_slab's_highest_atom_but_H_ang": [3.01, 1.04, 1.04, 1.0, 2.79, 1.03], "largest_move_of_a_slab_atom_but_H_ang": 0.11, "bader_charge_e": -1.41, "atoms'_Hirshfeld_moments_muB": [0.0, 0.0, 0.0, 0.0, 0.0, 0.0], "moment_of_the_cell_muB": 0.0, "work_function_eV": 5.07, "binding_within_the_cluster_lifted_off_and_frozen_eV": 9.34, "binding_of_that_frozen_cluster_to_the_slab_eV": 11.3, "distance_to_its_periodic_image_ang": 5.5, "atoms_from_its_middle_ang": ["Au 1.17 0.83 1.36", "Au 2.68 -0.12 -0.62", "Au -1.78 -2.61 -0.61", "Au -2.79 0.06 -0.65", "Au -0.99 -0.73 1.14", "Au 1.71 2.57 -0.62"], "nearest_slab_atoms_ang": ["W -2.37 1.58 -2.86", "W 4.02 -1.06 -2.79", "W -0.53 -3.63 -2.81", "W 1.38 -1.13 -2.80", "W -1.45 -1.01 -2.83", "W 2.22 4.15 -2.82", "W 3.13 1.58 -2.78", "W 0.44 1.47 -2.82", "W -4.13 -1.13 -2.80", "W -3.19 -3.73 -2.77", "O 0.01 -0.17 -1.68", "O -0.98 2.42 -1.66", "O -5.52 -0.20 -1.64", "O 0.95 -2.80 -1.64", "O -4.64 -2.80 -1.64", "O 4.64 2.41 -1.61", "O 3.67 4.96 -1.61", "W -4.98 1.46 -2.78", "W -0.42 4.05 -2.79"]}}, "lone_adatom": {"binding_against_the_free_atom_eV": {"r²SCAN+rVV10": 3.49, "RPBE": 2.38, "PBEsol": 3.39}, "in_r²SCAN+rVV10": {"each_atom's_nearest_in_the_slab_ang": ["W 2.70, W 2.75, W 2.76, O 2.98, O 3.00"], "heights_over_the_clean_slab's_highest_atom_but_H_ang": [1.01], "largest_move_of_a_slab_atom_but_H_ang": 0.09, "bader_charge_e": -0.34, "atoms'_Hirshfeld_moments_muB": [0.0], "moment_of_the_cell_muB": 0.0, "work_function_eV": 4.85}}, "free_atom's_unpaired_electrons": {"r²SCAN+rVV10": 1.0, "RPBE": 1.0, "PBEsol": 1.0}, "bulk_metal_cohesive_energy_eV": {"r²SCAN+rVV10": 3.82, "RPBE": 2.46, "PBEsol": 3.73}, "clean_slab_in_r²SCAN+rVV10": {"work_function_eV": 5.13}, "other_runs": "Those of the lone adatom, the clean slab and the other references are in this pair's record of two atoms, and each smaller cluster's in its own.", "notes_on_the_results": {"doubts": ["With 4, 5 and 6 Au a learned potential gave a lower structure that came too near its periodic image, such as an endless chain, so a larger cell may hold a lower and longer shape."]}, "run_times": ["relaxations with a learned potential, and not DFT, 4 runs (78 atoms): 1 to 21 s each on one shared H100.", "search for a cluster's structures on the learned potential PET-MAD-S v1.6.0 (78 atoms): 509 s on 8 vCPUs (AMD EPYC).", "search for a cluster's structures on the learned potential PET-OMat-S v1.0.0 (78 atoms): 428 s on 8 vCPUs (AMD EPYC).", "r²SCAN+rVV10 points of a first look at a cluster, in the DFT code, 6 runs (78 atoms): 11 to 14 s each on one H100.", "r²SCAN+rVV10 points of a first look at a cluster (first steps chosen on PET-OMat-S v1.0.0, corrected to them), in the DFT code, 4 runs (78 atoms): 17 to 20 s each on one H100.", "r²SCAN+rVV10 points of a first look at a cluster (first steps chosen on PET-MAD-S v1.6.0, corrected to them), in the DFT code, 2 runs (78 atoms): 18 s each on one H100.", "r²SCAN+rVV10 points that relax a cluster (first steps chosen on PET-OMat-S v1.0.0, corrected to them), in the DFT code (78 atoms): 27 s on one H100.", "r²SCAN+rVV10 points that relax a cluster, with the search for lower states (first steps chosen on PET-MAD-S v1.6.0, corrected to them), in the DFT code (78 atoms): 50 s on one H100.", "RPBE points that relax a cluster, with the search for lower states (first steps chosen on PET-MAD-S v1.6.0, corrected to them), in the DFT code (78 atoms): 37 s on one H100.", "PBEsol points that relax a cluster, with the search for lower states (first steps chosen on PET-MAD-S v1.6.0, corrected to them), in the DFT code (78 atoms): 33 s on one H100.", "r²SCAN+rVV10 single points of a cluster lifted off its slab, with the search for lower states, in the DFT code (6 atoms): 12 s on one H100."]}